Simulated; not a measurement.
{"series": "Bi clusters on Ir(111)", "what_changes": "the number of atoms", "about": "These values are gathered from the members' own records, and the series may have further members that aren't given here. A pair of members is compared in the methods that have both. The methods disagree on it if two put it in opposite orders, each by more than any stated margin, and it's otherwise too close to tell if one is within that margin. Signs are counted likewise. A percentage is null where the mean size is within the margin. Agreement between methods doesn't show that they're right.", "quantities": [{"quantity": "binding of the last atom, against a lone adatom, in eV", "methods_and_checks": ["Slab DFT in our DFT code, on the lowest flat and heaped clusters that a search with learned potentials and DFT found. Each semilocal method relaxed those, and any hybrid's or VASP's values are single points. A positive binding is a gain. One that breaks or much stretches a bond of the slab counts as reacted, and is used only where no other was found, or where most clusters react. A cluster is heaped if an atom sits on top of others, or stands over 1.2 Å above one and clearly further from the slab, so an upright one counts. Any other is called flat, and can be tilted, puckered or even three-dimensional. Either may be a saddle. This method missed our own marks against measurements. In r²SCAN+rVV10, dimers' binding on metals had a median error of 47% (0.09 eV; always guessing the measured median gives 34%), too strong in 6 of 14, with the right sign in 10 of 11 changes over 0.1 eV. Lone atoms' binding, nearly all on metals, had a median error of 26% (0.53 eV; always guessing the measured median gives 15%), too strong in 21 of 26, with the right sign in 48 of 62 changes over 0.1 eV. Whether the flat cluster of six is the lower gave the observed wetting in 50 of 59 pairs, and wrongly said 'wets' in 9 and 'does not wet' in 0, while guessing that metals alone are wetted gets 50. No nitride, silica or passivated face was among these. The search can miss a form's lowest cluster, and the slab, its mesh or a sheet's cell can be too small. A search of twice the effort from another seed, on 25 random pairs whose surface mostly stays intact, ended over 0.1 eV lower for 8 of 129 structures and as much higher for 1 (by at most 1.2 eV, or 11% of that one's binding against free atoms). It found 6 forms that the first hadn't, and missed 3. With a denser mesh (and a metal one layer thicker) or a wider sheet, the binding per atom of 12 clusters of four against free atoms moved by at most 0.09 eV (2%). Heaped less flat moved by at most 0.11 eV (10% of its mean size), but for one case whose new search missed the lowest heap, by 2.0 eV."], "members": [{"member": "2 atoms", "r²SCAN+rVV10": -0.09, "RPBE": -0.1, "PBEsol": -0.08}, {"member": "3 atoms", "r²SCAN+rVV10": -0.2, "RPBE": -0.23, "PBEsol": -0.2}, {"member": "4 atoms", "r²SCAN+rVV10": -0.28, "RPBE": -0.32, "PBEsol": -0.28}, {"member": "5 atoms", "note": "Its own record lists doubts.", "r²SCAN+rVV10": -0.28, "RPBE": -0.36, "PBEsol": -0.29}, {"member": "6 atoms", "note": "Its own record lists doubts.", "r²SCAN+rVV10": -0.57, "RPBE": -0.65, "PBEsol": -0.54}], "agreement": {"margin": 0.05, "all methods": {"on_each_member's_sign": {"agree": 5, "disagree": 0}, "on_each_pair's_order": {"agree": 9, "disagree": 0, "too_close_to_tell": 1}}, "RPBE against r²SCAN+rVV10": {"on_each_member's_sign": {"agree": 5, "disagree": 0}, "on_each_pair's_order": {"agree": 9, "disagree": 0, "too_close_to_tell": 1}, "mean_difference": -0.048, "mean_absolute_difference_as_percent_of_the_mean_size": 16.9, "mean_absolute_difference_in_changes_between_members_as_percent_of_their_mean_size": 18.3}, "PBEsol against r²SCAN+rVV10": {"on_each_member's_sign": {"agree": 5, "disagree": 0}, "on_each_pair's_order": {"agree": 9, "disagree": 0, "too_close_to_tell": 1}, "mean_difference": 0.006, "mean_absolute_difference_as_percent_of_the_mean_size": 3.5, "mean_absolute_difference_in_changes_between_members_as_percent_of_their_mean_size": 8.7}}}, {"quantity": "heaped less flat, for the whole cluster (positive if flat is lower), in eV", "methods_and_checks": ["Slab DFT in our DFT code, on the lowest flat and heaped clusters that a search with learned potentials and DFT found. Each semilocal method relaxed those, and any hybrid's or VASP's values are single points. A positive binding is a gain. One that breaks or much stretches a bond of the slab counts as reacted, and is used only where no other was found, or where most clusters react. A cluster is heaped if an atom sits on top of others, or stands over 1.2 Å above one and clearly further from the slab, so an upright one counts. Any other is called flat, and can be tilted, puckered or even three-dimensional. Either may be a saddle. This method missed our own marks against measurements. In r²SCAN+rVV10, dimers' binding on metals had a median error of 47% (0.09 eV; always guessing the measured median gives 34%), too strong in 6 of 14, with the right sign in 10 of 11 changes over 0.1 eV. Lone atoms' binding, nearly all on metals, had a median error of 26% (0.53 eV; always guessing the measured median gives 15%), too strong in 21 of 26, with the right sign in 48 of 62 changes over 0.1 eV. Whether the flat cluster of six is the lower gave the observed wetting in 50 of 59 pairs, and wrongly said 'wets' in 9 and 'does not wet' in 0, while guessing that metals alone are wetted gets 50. No nitride, silica or passivated face was among these. The search can miss a form's lowest cluster, and the slab, its mesh or a sheet's cell can be too small. A search of twice the effort from another seed, on 25 random pairs whose surface mostly stays intact, ended over 0.1 eV lower for 8 of 129 structures and as much higher for 1 (by at most 1.2 eV, or 11% of that one's binding against free atoms). It found 6 forms that the first hadn't, and missed 3. With a denser mesh (and a metal one layer thicker) or a wider sheet, the binding per atom of 12 clusters of four against free atoms moved by at most 0.09 eV (2%). Heaped less flat moved by at most 0.11 eV (10% of its mean size), but for one case whose new search missed the lowest heap, by 2.0 eV."], "members": [{"member": "4 atoms", "r²SCAN+rVV10": 3.24, "RPBE": 2.63, "PBEsol": 2.94}, {"member": "5 atoms", "note": "Its own record lists doubts.", "r²SCAN+rVV10": 3.36, "RPBE": 2.67, "PBEsol": 2.96}], "agreement": {"margin": 0.05, "all methods": {"on_each_member's_sign": {"agree": 2, "disagree": 0}, "on_each_pair's_order": {"agree": 0, "disagree": 0, "too_close_to_tell": 1}}, "RPBE against r²SCAN+rVV10": {"on_each_member's_sign": {"agree": 2, "disagree": 0}, "on_each_pair's_order": {"agree": 0, "disagree": 0, "too_close_to_tell": 1}, "mean_difference": -0.65, "mean_absolute_difference_as_percent_of_the_mean_size": 19.7, "mean_absolute_difference_in_changes_between_members_as_percent_of_their_mean_size": 66.7}, "PBEsol against r²SCAN+rVV10": {"on_each_member's_sign": {"agree": 2, "disagree": 0}, "on_each_pair's_order": {"agree": 0, "disagree": 0, "too_close_to_tell": 1}, "mean_difference": -0.35, "mean_absolute_difference_as_percent_of_the_mean_size": 10.6, "mean_absolute_difference_in_changes_between_members_as_percent_of_their_mean_size": 83.3}}}]}